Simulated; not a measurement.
{"property": "how strain changes a point defect's energies", "host": "zircon-type HfSiO4", "formula": "HfSiO4", "defect": "La on a site of Hf paired with P on a site of Si", "symbol": "La_Hf–P_Si", "method": "Plane-wave PAW DFT, in a supercell of 180 sites with one k-point away from Γ, Gaussian smearing of 0.01 eV and no symmetry, at 0 K and without vibrations, dispersion or spin–orbit coupling. Each charge starts from its own lowest site, structure and spin, which a search of many sites, rebonded shapes and random moves had found in r²SCAN and HSE06, without strain and with an older build. HSE06 relaxed the atoms to 0.005 eV/Å without strain, and to 0.01 at each strain of the series. DD-r²SCAN, r²SCAN and HSEsol each moved the atoms again, without strain. Each method has its own lattice and elastic constants, and its cutoff's middle is 510 eV in HSE06, 570 eV in DD-r²SCAN, 570 eV in r²SCAN and 570 eV in HSEsol. DD-r²SCAN is a dielectric-dependent global hybrid on r²SCAN, whose 26.9% of exact exchange is the inverse of r²SCAN's optical permittivity. Each relaxed cell was searched for lower electronic states, with an open shell's net spin held. A strained one starts from the unstrained structure and magnetic order, so another form may come lower under strain. Dipoles come from the stress less the perfect supercell's, averaged over the defect's own symmetry. Charged formation energies have Kumagai and Oba's correction, with r²SCAN's static permittivity and its slope in the strain. Their dipoles take the band edge's own slope, in place of the program's estimated offset.", "known_error": "Against measurements, and as a share of their mean size, HSE06 missed the volumes of 12 dopants in Si, Ge, GaAs and diamond by 20% on average, the pressure shifts of 16 levels in Si, Ge, GaAs and InP by 19%, and the traceless dipoles of 6 defects in Si and diamond by 26%, with every clear sign right. Most of those levels' shifts are largely the band's own. No other host was checked, and so no oxide or nitride.", "definitions": "Strain and stress are positive in tension. The conventional cell's a lies along x and its b in the plane of x and y, and tensors are listed as xx, yy, zz, yz, xz and xy. The elastic dipole is minus the formation energy's slope in the strain, with the atoms' chemical potentials fixed. The relaxation volume is that energy's slope in the pressure, where 1 Å³ is 6.24 meV/GPa. It's the crystal's change of volume at a fixed number of sites. An atom's listed neighbours are only its nearest, and may leave out bonds that are over about a tenth longer. A charged defect's values depend on where its electrons go, and have the Fermi level tied to the valence band's top unless they name the conduction band. Where a strain splits either edge, dipoles and slopes take its mean, while the series takes the highest valence state and the lowest conduction one. Under biaxial strain the crystal is a film on the named plane with a free face, and under uniaxial stress a bar along the named direction with free sides, both by linear elasticity. Slopes are for the printed orientation under each equivalent plane or direction. The series takes at each sign the one that lowers the energy most, as if the defect could turn. Each charge is oriented and turned by itself, so the difference of two charges' printed slopes needn't be a level's. The values hold only for the printed form and its copies under the host's symmetry. Any form on an unlike site or along an unlike bond wasn't strained, though it can lie close in energy and have slopes of the other sign.", "notes": ["By the search it can also take the charge -4, at which it wasn't strained.", "All the methods share a supercell and k-point that needn't have the host's symmetry. Where an unpaired electron has nearly equal orbitals to choose from, that can pick one or turn the dipole.", "DD-r²SCAN has no value for the charge +1, since its spin was shared out differently."], "host_crystal": {"space_group": "I4_1/amd", "a_b_c_Å": {"HSE06": [6.591, 6.591, 5.958], "DD-r²SCAN": [6.552, 6.552, 5.937], "r²SCAN": [6.581, 6.581, 5.971], "HSEsol": [6.547, 6.547, 5.927]}, "volume_per_atom_Å3": {"HSE06": 10.78, "DD-r²SCAN": 10.62, "r²SCAN": 10.78, "HSEsol": 10.58}, "bulk_modulus_GPa": {"HSE06": 231, "DD-r²SCAN": 248, "r²SCAN": 235, "HSEsol": 244}, "elastic_constants_in_HSE06_GPa": {"C11": 438, "C12": 66, "C13": 155, "C33": 507, "C44": 116, "C66": 53}, "band_gap_eV": {"HSE06": 7.24, "DD-r²SCAN": 8.67, "r²SCAN": 5.99, "HSEsol": 7.25}, "gap_under_pressure_meV_per_GPa": {"HSE06": 24.6, "DD-r²SCAN": 24.3, "r²SCAN": 24.8, "HSEsol": 22.5}, "dipole_to_add_per_unit_charge_for_the_conduction_band_in_HSE06_eV": [5.8, 5.8, 5.3, 0.0, 0.0, 0.0]}, "states": [{"charge": 1, "net_spin_μB": 1, "structure_in_HSE06": {"point_group_within_0.04_Å": "mm2", "in_words": "One La has 8 O at 2.29 to 2.49 Å, 1 Si at 3.07 Å and 1 P at 3.07 Å, and lies on a site of Hf, which in the perfect crystal has 8 neighbours at a mean 2.19 Å. One P has 4 O at 1.52 to 1.54 Å, and lies on a site of Si, which in the perfect crystal has 4 neighbours at a mean 1.62 Å. The largest moments, in μB, are 0.16 on O, 0.16 on O, 0.14 on O and 0.14 on O.", "nearest_atoms_Å": ["P 0.00 0.00 -1.54", "La 0.00 0.00 1.54", "O 1.22 0.00 -0.63", "O -1.22 0.00 -0.63", "O 0.00 1.18 -2.52", "O 0.00 -1.18 -2.52", "O -0.01 2.26 1.16", "O 0.01 -2.26 1.16", "O 2.28 0.01 1.87", "O -2.28 -0.01 1.87", "O 0.00 -1.27 3.61", "O 0.00 1.27 3.61", "Si 0.00 0.00 4.61"]}, "Bader_charges_and_volumes_in_HSE06": "La +2.28 e and 15.5 Å³; P +3.90 e and 2.6 Å³; the perfect host's Hf +2.85 e and 9.4 Å³; the perfect host's O -1.54 e and 13.1 Å³; the perfect host's Si +3.30 e and 2.8 Å³", "elastic_dipole_eV": {"HSE06": [23.8, 19.7, 20.3, 0.0, 0.0, 0.0], "r²SCAN": [24.2, 21.5, 20.6, 0.0, 0.0, 0.0], "HSEsol": [23.9, 19.4, 20.3, 0.0, 0.0, 0.0]}, "relaxation_volume_Å3": {"HSE06": 14.9, "r²SCAN": 15.3, "HSEsol": 14.0}, "relaxation_volume_with_the_Fermi_level_at_the_conduction_band_Å3": {"HSE06": 18.8, "r²SCAN": 19.2, "HSEsol": 17.6}, "slopes_of_the_formation_energy": {"meV_per_%_of_biaxial_strain": {"(0 0 1)": {"HSE06": -311, "r²SCAN": -329, "HSEsol": -309}}, "meV_per_%_of_strain_under_uniaxial_stress": {"[1 0 0]": {"HSE06": -169, "r²SCAN": -170, "HSEsol": -170}, "[0 1 0]": {"HSE06": -127, "r²SCAN": -142, "HSEsol": -122}}}}, {"charge": 0, "net_spin_μB": 0, "structure_in_HSE06": {"point_group_within_0.1_Å": "mm2", "in_words": "One La has 8 O at 2.31 to 2.50 Å, 1 Si at 3.03 Å and 1 P at 3.08 Å, and lies on a site of Hf, which in the perfect crystal has 8 neighbours at a mean 2.19 Å. One P has 4 O at 1.52 to 1.54 Å, and lies on a site of Si, which in the perfect crystal has 4 neighbours at a mean 1.62 Å.", "nearest_atoms_Å": ["P 0.00 0.00 -1.54", "La 0.00 0.00 1.54", "O 1.23 0.00 -0.64", "O -1.23 0.00 -0.64", "O 0.00 1.18 -2.53", "O 0.00 -1.18 -2.53", "O -0.01 2.28 1.15", "O 0.01 -2.28 1.15", "O 2.29 0.01 1.85", "O -2.29 -0.01 1.85", "O 0.00 -1.29 3.60", "O 0.00 1.29 3.60", "Si 0.00 0.00 4.57"]}, "Bader_charges_and_volumes_in_HSE06": "La +2.27 e and 15.5 Å³; P +3.90 e and 2.6 Å³", "elastic_dipole_eV": {"HSE06": [24.2, 23.8, 19.2, 0.0, 0.0, 0.0], "DD-r²SCAN": [25.7, 25.5, 20.4, 0.0, 0.0, 0.0], "r²SCAN": [24.7, 24.4, 19.6, 0.0, 0.0, 0.0], "HSEsol": [24.5, 24.3, 19.2, 0.0, 0.0, 0.0]}, "relaxation_volume_Å3": {"HSE06": 15.9, "DD-r²SCAN": 15.8, "r²SCAN": 16.0, "HSEsol": 15.2}, "slopes_of_the_formation_energy": {"meV_per_%_of_biaxial_strain": {"(0 0 1)": {"HSE06": -363, "DD-r²SCAN": -387, "r²SCAN": -369, "HSEsol": -370}}, "meV_per_%_of_strain_under_uniaxial_stress": {"[1 0 0]": {"HSE06": -175, "DD-r²SCAN": -185, "r²SCAN": -176, "HSEsol": -176}, "[0 1 0]": {"HSE06": -170, "DD-r²SCAN": -182, "r²SCAN": -174, "HSEsol": -174}}}}, {"charge": -2, "net_spin_μB": 0, "structure_in_HSE06": {"point_group_within_0.1_Å": "1", "in_words": "One P lies between the sites, with 3 O at 1.56 to 1.57 Å and 1 Si at 2.29 Å. One La has 8 O at 2.31 to 2.46 Å and 2 Si at 3.04 to 3.06 Å, and lies on a site of Hf, which in the perfect crystal has 8 neighbours at a mean 2.19 Å. A site of Si, which in the perfect crystal has 4 neighbours at a mean 1.62 Å, is empty, with 4 O at 1.48 to 1.78 Å from its middle.", "nearest_atoms_Å": ["La 0.34 2.23 0.83", "P -0.68 -1.19 -0.17", "O 0.21 -0.09 0.48", "O -0.89 -1.09 -1.72", "O 0.17 -2.39 0.35", "O 1.61 -1.03 -1.90", "Si -2.77 -1.07 0.78", "O 2.62 2.26 1.20", "O 0.32 4.51 0.46", "O -1.95 2.18 1.21", "O 1.62 2.26 -1.25", "O -0.96 2.23 -1.25", "O 0.35 0.97 2.94", "O 0.32 3.54 2.91", "Si 0.33 2.25 -2.21", "Si 0.33 2.27 3.89"]}, "Bader_charges_and_volumes_in_HSE06": "P +2.38 e and 7.0 Å³; La +2.26 e and 15.6 Å³", "elastic_dipole_eV": {"HSE06": [31.1, 31.0, 41.7, -0.2, 0.7, 1.9], "DD-r²SCAN": [32.7, 33.0, 43.3, -0.2, 0.9, 2.0], "r²SCAN": [31.5, 31.7, 41.8, -0.2, 0.8, 1.9], "HSEsol": [31.0, 31.4, 41.1, -0.2, 0.9, 1.9]}, "relaxation_volume_Å3": {"HSE06": 23.1, "DD-r²SCAN": 22.7, "r²SCAN": 23.1, "HSEsol": 21.9}, "relaxation_volume_with_the_Fermi_level_at_the_conduction_band_Å3": {"HSE06": 15.2, "DD-r²SCAN": 15.0, "r²SCAN": 15.2, "HSEsol": 14.7}, "slopes_of_the_formation_energy": {"meV_per_%_of_biaxial_strain": {"(0 0 1)": {"HSE06": -366, "DD-r²SCAN": -392, "r²SCAN": -372, "HSEsol": -372}}, "meV_per_%_of_strain_under_uniaxial_stress": {"[1 0 0]": {"HSE06": -175, "DD-r²SCAN": -184, "r²SCAN": -175, "HSEsol": -174}, "[0 1 0]": {"HSE06": -174, "DD-r²SCAN": -187, "r²SCAN": -178, "HSEsol": -178}}}}], "levels": [{"transition": "(+1/0)", "notes": ["In r²SCAN it lies outside the gap."], "above_the_valence_band_eV": {"HSE06": 0.09, "r²SCAN": -0.11, "HSEsol": 0.11}, "growth_of_its_distance_from_the_valence_band_meV_per_GPa": {"HSE06": 7, "r²SCAN": 4, "HSEsol": 7}, "growth_of_its_distance_from_the_conduction_band_meV_per_GPa": {"HSE06": 18, "r²SCAN": 20, "HSEsol": 15}}, {"transition": "(0/-2)", "notes": ["These charges' lowest forms are different centres, on unlike sites, along unlike axes or with their parts exchanged. So this level and its shifts hold only if the defect can move from one to the other."], "above_the_valence_band_eV": {"HSE06": 5.96, "DD-r²SCAN": 6.9, "r²SCAN": 5.07, "HSEsol": 6.04}, "growth_of_its_distance_from_the_valence_band_meV_per_GPa": {"HSE06": 23, "DD-r²SCAN": 22, "r²SCAN": 22, "HSEsol": 21}, "growth_of_its_distance_from_the_conduction_band_meV_per_GPa": {"HSE06": 2, "DD-r²SCAN": 3, "r²SCAN": 2, "HSEsol": 2}}], "agreement_of_the_methods": "Each of the defect's volumes and slopes has 3 to 4 methods. Of the 17 that aren't close to zero, they agree on every sign, and their range is a median 7% of the largest size. They agree on the order of the charges' volumes.", "series_in_HSE06": {"hydrostatic_pressure": {"volume_change_%": [-1.5, 0.0, 1.5], "pressure_GPa": [3.61, 0.0, -3.33], "band_gap_eV": [7.323, 7.238, 7.152], "charge_+1": {"change_in_formation_energy_meV": [323, 0, -320], "the_same_at_the_conduction_band_meV": [407, 0, -406], "mean_distance_from_La_to_its_8_nearest_O_Å": [2.365, 2.38, 2.395], "mean_distance_from_P_to_its_4_nearest_O_Å": [1.526, 1.53, 1.533]}, "charge_0": {"change_in_formation_energy_meV": [347, 0, -341], "mean_distance_from_La_to_its_8_nearest_O_Å": [2.377, 2.39, 2.403], "mean_distance_from_P_to_its_4_nearest_O_Å": [1.526, 1.53, 1.533]}, "charge_-2": {"change_in_formation_energy_meV": [498, 0, -502], "mean_distance_from_P_to_its_3_nearest_O_Å": [1.557, 1.561, 1.565], "mean_distance_from_La_to_its_8_nearest_O_Å": [2.377, 2.39, 2.403]}, "(+1/0)_above_the_valence_band_eV": [0.114, 0.09, 0.068], "(0/-2)_between_different_centres_above_the_valence_band_eV": [6.036, 5.961, 5.88]}, "biaxial_strain_on_(0 0 1)": {"strain_%": [-2.0, -1.0, 0.0, 1.0, 2.0], "stress_GPa": [-9.11, -4.33, 0.0, 3.88, 7.31], "volume_change_per_unit_strain": 1.39, "band_gap_eV": [7.374, 7.32, 7.238, 7.15, 7.062], "rise_of_the_valence_top_beyond_its_mean_slope_meV": [-2, 1, 0, 5, 11], "charge_+1": {"change_in_formation_energy_meV": [628, 314, 0, -308, -617], "the_same_at_the_conduction_band_meV": [764, 396, 0, -397, -793], "mean_distance_from_La_to_its_8_nearest_O_Å": [2.358, 2.369, 2.38, 2.393, 2.406], "mean_distance_from_P_to_its_4_nearest_O_Å": [1.524, 1.527, 1.53, 1.532, 1.533]}, "charge_0": {"change_in_formation_energy_meV": [748, 369, 0, -356, -698], "mean_distance_from_La_to_its_8_nearest_O_Å": [2.371, 2.38, 2.39, 2.399, 2.409], "mean_distance_from_P_to_its_4_nearest_O_Å": [1.524, 1.527, 1.53, 1.532, 1.534]}, "charge_-2": {"change_in_formation_energy_meV": [755, 368, 0, -369, -726], "mean_distance_from_P_to_its_3_nearest_O_Å": [1.554, 1.558, 1.561, 1.564, 1.567], "mean_distance_from_La_to_its_8_nearest_O_Å": [2.372, 2.381, 2.39, 2.4, 2.41]}, "(+1/0)_above_the_valence_band_eV": [0.21, 0.144, 0.09, 0.042, 0.008], "(0/-2)_between_different_centres_above_the_valence_band_eV": [5.964, 5.961, 5.961, 5.954, 5.947]}, "uniaxial_stress_along_[1 0 0]_unless_another_is_named": {"strain_%": [-1.0, 0.0, 1.0], "stress_GPa": [-4.05, 0.0, 3.74], "volume_change_per_unit_strain": 0.66, "band_gap_eV": [7.277, 7.238, 7.197], "charge_+1": {"direction": ["[0 1 0]", null, "[1 0 0]"], "change_in_formation_energy_meV": [127, 0, -167], "the_same_at_the_conduction_band_meV": [166, 0, -208], "mean_distance_from_La_to_its_8_nearest_O_Å": [2.374, 2.38, 2.385], "mean_distance_from_P_to_its_4_nearest_O_Å": [1.529, 1.53, 1.531]}, "charge_0": {"direction": ["[0 1 0]", null, "[1 0 0]"], "change_in_formation_energy_meV": [174, 0, -173], "mean_distance_from_La_to_its_8_nearest_O_Å": [2.386, 2.39, 2.395], "mean_distance_from_P_to_its_4_nearest_O_Å": [1.529, 1.53, 1.531]}, "charge_-2": {"direction": ["[0 1 0]", null, "[1 0 0]"], "change_in_formation_energy_meV": [177, 0, -181], "mean_distance_from_P_to_its_3_nearest_O_Å": [1.559, 1.561, 1.563], "mean_distance_from_La_to_its_8_nearest_O_Å": [2.385, 2.39, 2.395]}, "(+1/0)_above_the_valence_band_eV": [0.137, 0.09, 0.083], "(0/-2)_between_different_centres_above_the_valence_band_eV": [5.962, 5.961, 5.957]}}, "run_times": ["HSE06 relaxation and search for lower states of the perfect supercell, in the DFT code (180 atoms): 38 s on one H200.", "HSE06 relaxation and search for lower states, in the DFT code, 3 runs (180 atoms): 46 to 71 s each on one H100.", "HSE06 relaxations and searches for lower states under strain of the perfect supercell, in the DFT code, 4 runs (180 atoms): 69 to 143 s each on one H200.", "HSE06 relaxations and searches for lower states under strain, in the DFT code, 3 runs (180 atoms): 294 to 363 s each on one H100.", "DD-r²SCAN relaxation and search for lower states of the perfect supercell, in the DFT code (180 atoms): 55 s on one H200.", "DD-r²SCAN relaxation and search for lower states, in the DFT code, 3 runs (180 atoms): 65 to 215 s each on one H100.", "r²SCAN relaxation and search for lower states of the perfect supercell, in the DFT code (180 atoms): 201 s on 16 vCPUs (AMD EPYC).", "r²SCAN relaxation and search for lower states, in the DFT code, 3 runs (180 atoms): 260 to 871 s each on 16 vCPUs (AMD EPYC 9755, Intel Xeon 6975P-C).", "HSEsol relaxation and search for lower states of the perfect supercell, in the DFT code (180 atoms): 69 s on one H100.", "HSEsol relaxation and search for lower states, in the DFT code, 3 runs (180 atoms): 58 to 86 s each on one H100."]}